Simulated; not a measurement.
{"material": "R-3m RbSmSe₂(10-14) on P3₁21 Te(10-10)", "family": "junctions of semiconductors and insulators", "design": {"substrate": "Te", "film": "RbSmSe2", "fit": 1}, "method": "One abrupt interface between two stoichiometric slabs in vacuum, at 0 K, with the film strained to the substrate. Indices are on the axes of each space group's standard setting. Each crystal was relaxed beforehand in r²SCAN+rVV10 in VASP. The learned potential PET-MAD ranked its faces and endings, and with D3 chose the arrangement, and but for magnetic metals and some other magnets set the film's thinning and inner displacements and each slab's far face, which DFT holds as they are. r²SCAN+rVV10 in our DFT code (PAW, 480 eV, dipole correction) relaxed up to 6 Å on each side of the interface, and the same atoms of each slab alone, for up to three pairs of endings. The values are those of the pair with the highest work of separation less the cost of its two cuts, which is the potential's less what the bare slabs gain in DFT. Band edges are those of the unstrained bulk crystals in HSE06, plus any spin–orbit shift from r²SCAN in VASP, lined up by the atoms' potentials in each slab's middle, and followed to the interface along any field there.", "check_against_measurements": {"summary": "The valence offsets were compared with published measurements on 103 pairs, whatever face was measured, and the conduction offsets on 40, many of them derived from measured gaps. They were 0.91 and 0.93 eV off (root mean square). Half of the valence offsets were within 0.38 eV, but 19 missed by over 1 eV, and the worst by 3.9 eV. Sorted afterwards, those with a face that is said to be made neutral by a partly filled plane, or with a warning of a field, did no better than predicting no change, and those with a gap of over 6 eV were about 1.2 eV off. The work and the dipole are unchecked. About a fifth of the library was added after this comparison: most of its magnets, ordered alloys and semimetals, every crystal of over 24 atoms, and those with Pr, Nd or a noble gas.", "properties": {"valence offset": {"bar": "missed, with a mean error in a change of 0.92 eV, against a bar of 0.35 and 1.76 for predicting no change", "least_change_taken_as_resolved": "0.95 eV"}, "conduction offset": {"bar": "missed, with a mean error in a change of 0.70 eV, against a bar of 0.35 and 1.42 for predicting no change", "least_change_taken_as_resolved": "0.95 eV"}}}, "known_limit": "Where our DFT code holds a lanthanide's 4f shell in the core, it uses pslibrary's PAW files with an added f projector. That projector was set by agreement with VASP, so a repeat in VASP isn't wholly independent.", "warnings": ["The 4f electrons of Sm are held in the core, as for a trivalent atom, by pslibrary's PAW files with an added f projector that was set by agreement with VASP.", "Nothing tests how far the two crystals would react in time, or whether this interface could be grown. Other faces, endings or oxygen contents can give very different values."], "substrate": {"formula": "Te", "space_group": "P3_121", "lattice_lengths_A": [4.467, 4.467, 5.95], "face": "(10-10)", "cells_in_the_ending": 1, "outer_planes_before_relaxing": "Te, Te at 1.0 Å, Te at 2.1 Å", "hse06_gap_eV": 0.41, "r2scan_rvv10_gap_without_spin_orbit_coupling_eV": 0.34, "spin_orbit_coupling_included": true, "bare_ionisation_energy_eV": 4.7, "bare_electron_affinity_eV": 4.29}, "film": {"formula": "RbSmSe2", "space_group": "R-3m", "lattice_lengths_A": [4.289, 4.289, 23.726], "face": "(10-14)", "cells_in_the_ending": 1, "outer_planes_before_relaxing": "RbSmSe, Se at 0.4 Å", "on_the_relaxed_bare_face": "each element's outermost atom lies at a depth of 0.0 Å for Rb, 0.0 Å for Se and 0.5 Å for Sm", "note": "The lattice lengths are the unstrained crystal's, and the bare levels the strained film's.", "hse06_gap_eV": 2.51, "r2scan_rvv10_gap_without_spin_orbit_coupling_eV": 2.19, "spin_orbit_coupling_included": true, "bare_ionisation_energy_eV": 4.86, "bare_electron_affinity_eV": 2.35}, "fit": "2 cells of RbSmSe₂(10-14) on 3 of Te(10-10), with [1-210] along [1-210], in 79.7 Å² and 102 atoms; the film is strained by +4.1% and −4.3% in the plane and +0.4% along its normal", "values": {"valence_offset_eV": -0.86, "conduction_offset_eV": 1.24, "work_of_separation_J_per_m2": 0.37, "shortest_distance_across_A": 3.04, "interface_dipole_eV": -0.71, "alignment": "straddling (type I), with the lower conduction edge in Te and the higher valence edge in Te"}, "standard_errors": {}, "definitions": {"valence_offset_eV": "The film's valence edge less the substrate's.", "conduction_offset_eV": "The film's conduction edge less the substrate's.", "work_of_separation_J_per_m2": "The energy to part the interface into two relaxed slabs, with the film still strained.", "shortest_distance_across_A": "The shortest distance between an atom of the substrate and one of the film.", "interface_dipole_eV": "How far joining raises the film's levels against the substrate's, from where a common vacuum level puts them."}, "search": ["the learned potential PET-MAD, with D3's dispersion, relaxed 32 placings, and has a work of separation of 0.41 J/m² for this one", "Te ends, before relaxing and in one cell of its face, in Te, Te at 1.0 Å, Te at 2.1 Å", "RbSmSe₂ ends, before relaxing and in one cell of its face, in RbSmSe, Se at 0.4 Å", "the potential has no spin, and was given Y in place of Sm"], "other_endings": [], "bonding": "shortest distance across 3.04 Å (Se–Te, the film's atom first); contacts within 1.17 times their covalent radii and 0.7 Å of both atoms' shortest: Sm–Te 2.5 per nm² at 3.38–3.84 Å, Rb–Te 5.0 per nm² at 3.53–4.12 Å", "structure": {"cell_A": [[4.467, 0.0, 0.0], [0.0, 17.851, 0.0], [0.0, 0.0, 53.76]], "symbols": "Te Te Te Te Te Te Te Te Te Te Te Te Te Te Te Te Te Te Te Te Te Te Te Te Te Te Te Te Te Te Te Te Te Te Te Te Te Te Te Te Te Te Te Te Te Te Te Te Te Te Te Te Te Te Se Rb Sm Se Se Rb Sm Se Se Rb Sm Se Se Rb Sm Se Se Rb Sm Se Se Rb Sm Se Se Rb Sm Se Se Rb Sm Se Se Rb Sm Se Se Rb Sm Se Se Rb Sm Se Se Rb Sm Se", "substrate_atoms": 54, "positions_from_the_learned_potential_A": [[2.75, 17.74, 6.76], [1.07, 1.9, 7.67], [2.82, 3.88, 8.78], [0.57, 17.84, 10.68], [3.28, 1.98, 11.69], [0.59, 3.97, 12.72], [2.83, 0.0, 14.54], [1.05, 1.98, 15.56], [2.83, 3.97, 16.59], [0.59, 0.0, 18.4], [3.28, 1.98, 19.43], [0.59, 3.97, 20.46], [2.83, 0.0, 22.27], [1.05, 1.98, 23.3], [2.81, 3.99, 24.31], [0.56, 17.84, 26.3], [3.29, 1.99, 27.23], [0.61, 3.99, 28.12], [2.75, 5.84, 6.76], [1.07, 7.85, 7.67], [2.82, 9.83, 8.78], [0.57, 5.94, 10.68], [3.28, 7.93, 11.69], [0.59, 9.92, 12.72], [2.83, 5.95, 14.54], [1.05, 7.93, 15.56], [2.83, 9.92, 16.59], [0.59, 5.95, 18.4], [3.28, 7.93, 19.43], [0.59, 9.92, 20.46], [2.83, 5.95, 22.27], [1.05, 7.93, 23.3], [2.78, 9.93, 24.33], [0.7, 6.09, 26.27], [3.53, 8.02, 27.58], [0.75, 10.17, 28.28], [2.75, 11.79, 6.76], [1.07, 13.8, 7.67], [2.82, 15.78, 8.78], [0.57, 11.89, 10.68], [3.28, 13.88, 11.69], [0.59, 15.87, 12.72], [2.83, 11.9, 14.54], [1.05, 13.88, 15.56], [2.83, 15.87, 16.59], [0.59, 11.9, 18.4], [3.28, 13.88, 19.43], [0.59, 15.87, 20.46], [2.83, 11.9, 22.27], [1.05, 13.88, 23.3], [2.82, 15.85, 24.31], [0.49, 11.94, 26.1], [3.22, 13.83, 27.29], [0.39, 15.87, 28.36], [3.52, 5.4, 47.0], [1.29, 11.65, 47.0], [1.29, 7.11, 46.51], [3.52, 9.05, 46.51], [1.29, 7.15, 43.78], [3.53, 4.54, 43.68], [3.52, 9.09, 43.66], [1.29, 10.93, 43.44], [3.52, 8.99, 40.77], [1.29, 6.37, 40.56], [1.29, 10.83, 40.56], [3.52, 3.75, 40.35], [1.29, 10.87, 37.61], [3.52, 8.25, 37.4], [3.52, 3.79, 37.4], [1.29, 5.64, 37.19], [3.52, 3.68, 34.54], [1.3, 10.08, 34.31], [1.3, 5.55, 34.29], [3.53, 7.45, 34.13], [1.3, 5.53, 31.48], [3.42, 2.92, 31.03], [3.53, 7.41, 31.33], [1.3, 9.18, 31.15], [3.52, 14.32, 47.0], [1.29, 2.73, 47.0], [1.29, 16.03, 46.51], [3.52, 0.13, 46.51], [1.29, 16.07, 43.78], [3.53, 13.47, 43.68], [3.52, 0.17, 43.66], [1.29, 2.0, 43.44], [3.52, 0.06, 40.77], [1.29, 15.29, 40.56], [1.29, 1.91, 40.56], [3.52, 12.68, 40.35], [1.29, 1.95, 37.61], [3.52, 17.18, 37.4], [3.52, 12.72, 37.4], [1.29, 14.56, 37.19], [3.52, 12.61, 34.53], [1.28, 1.12, 34.28], [1.28, 14.49, 34.28], [3.51, 16.39, 34.13], [1.28, 14.46, 31.47], [3.45, 11.95, 30.91], [3.51, 16.43, 31.32], [1.28, 0.32, 30.98]], "relaxed_positions_A": [[2.75, 17.74, 6.76], [1.07, 1.9, 7.67], [2.82, 3.88, 8.78], [0.57, 17.84, 10.68], [3.28, 1.98, 11.69], [0.59, 3.97, 12.72], [2.83, 0.0, 14.54], [1.05, 1.98, 15.56], [2.83, 3.97, 16.59], [0.59, 0.0, 18.4], [3.28, 1.98, 19.43], [0.59, 3.97, 20.46], [2.83, 0.0, 22.27], [1.05, 1.98, 23.3], [2.8, 3.98, 24.31], [0.57, 17.8, 26.25], [3.26, 1.94, 27.16], [0.57, 3.93, 28.1], [2.75, 5.84, 6.76], [1.07, 7.85, 7.67], [2.82, 9.83, 8.78], [0.57, 5.94, 10.68], [3.28, 7.93, 11.69], [0.59, 9.92, 12.72], [2.83, 5.95, 14.54], [1.05, 7.93, 15.56], [2.83, 9.92, 16.59], [0.59, 5.95, 18.4], [3.28, 7.93, 19.43], [0.59, 9.92, 20.46], [2.83, 5.95, 22.27], [1.05, 7.93, 23.3], [2.82, 9.93, 24.33], [0.66, 6.01, 26.25], [3.42, 7.94, 27.51], [0.68, 10.04, 28.26], [2.75, 11.79, 6.76], [1.07, 13.8, 7.67], [2.82, 15.78, 8.78], [0.57, 11.89, 10.68], [3.28, 13.88, 11.69], [0.59, 15.87, 12.72], [2.83, 11.9, 14.54], [1.05, 13.88, 15.56], [2.83, 15.87, 16.59], [0.59, 11.9, 18.4], [3.28, 13.88, 19.43], [0.59, 15.87, 20.46], [2.83, 11.9, 22.27], [1.05, 13.88, 23.3], [2.82, 15.86, 24.31], [0.58, 11.9, 26.07], [3.31, 13.8, 27.24], [0.5, 15.85, 28.32], [3.5, 5.33, 47.06], [1.27, 11.59, 47.06], [1.26, 7.04, 46.57], [3.5, 8.99, 46.57], [1.26, 7.08, 43.84], [3.5, 4.47, 43.74], [3.5, 9.02, 43.72], [1.27, 10.86, 43.5], [3.5, 8.92, 40.83], [1.26, 6.3, 40.62], [1.26, 10.76, 40.61], [3.5, 3.68, 40.41], [1.26, 10.8, 37.67], [3.5, 8.18, 37.46], [3.5, 3.72, 37.45], [1.27, 5.57, 37.25], [3.5, 3.61, 34.51], [1.27, 10.04, 34.36], [1.27, 5.51, 34.32], [3.51, 7.47, 34.14], [1.28, 5.51, 31.4], [3.42, 2.94, 31.08], [3.52, 7.42, 31.31], [1.29, 9.28, 31.13], [3.5, 14.25, 47.06], [1.27, 2.66, 47.06], [1.26, 15.96, 46.57], [3.5, 0.06, 46.57], [1.26, 16.01, 43.84], [3.5, 13.4, 43.74], [3.5, 0.1, 43.72], [1.27, 1.94, 43.5], [3.5, -0.01, 40.83], [1.26, 15.22, 40.62], [1.26, 1.84, 40.61], [3.5, 12.61, 40.41], [1.26, 1.88, 37.67], [3.5, 17.11, 37.46], [3.5, 12.65, 37.45], [1.27, 14.49, 37.25], [3.49, 12.55, 34.5], [1.26, 1.1, 34.3], [1.25, 14.44, 34.3], [3.49, 16.41, 34.13], [1.25, 14.44, 31.38], [3.46, 11.96, 30.92], [3.46, 16.44, 31.29], [1.25, 0.39, 30.91]], "largest_force_eV_per_A": 0.065}, "run_times": ["structure search with the learned potential PET-MAD and D3 (102 atoms): 79 s on 16 vCPUs (AMD EPYC).", "r²SCAN+rVV10 potentials and edges of a bulk crystal in our DFT code, 2 runs (3 to 4 atoms): 4 to 5 s each on 16 vCPUs (AMD EPYC).", "HSE06 band edges of a bulk crystal in our DFT code (3 atoms): 7 s on 16 vCPUs (AMD EPYC).", "HSE06 band edges of a bulk crystal in our DFT code (4 atoms): 21 s on 16 vCPUs (AMD EPYC).", "r²SCAN+rVV10 relaxation of a slab in our DFT code, 3 runs (48 to 102 atoms): 105 to 1,094 s each on 16 vCPUs (Intel Xeon).", "r²SCAN+rVV10 single point of a slab in our DFT code, 3 runs (48 to 102 atoms): 63 to 590 s each on 16 vCPUs (AMD EPYC, Intel Xeon)."]}